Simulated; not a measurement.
{"property": "nucleation of a metal on a surface: a small cluster, flat against heaped", "metal": "Bi", "atoms": 2, "substrate": "bare rutile TiO₂(110)", "series": ["Bi clusters on bare rutile TiO₂(110), by the number of atoms", "Clusters of 2 atoms on bare rutile TiO₂(110), by the metal", "Clusters of 2 Bi atoms, by the substrate"], "slab": "The slab was cut from the bulk crystal, with 3 trilayers, of which the lowest is held. Its back has split water, which stands in for the crystal below. Its cell has 126 atoms. Binding on this face swings with the number of layers. The slab's highest filled level lies in its lower half, about 0.3 eV inside the upper half's gap.", "method": "Plane-wave PAW DFT, with a dipole correction, a 2×2 k-mesh and 0.03 eV of Gaussian smearing, from which the energies are extrapolated to none. r²SCAN+rVV10 (cutoff 570 eV) chose the structures. PBEsol (510 eV) and rev-vdW-DF2 (510 eV) relaxed those again wherever they give a value, with no wider search. All are on r²SCAN+rVV10's lattice. HSE06+D3(BJ) (510 eV) gives single points on r²SCAN+rVV10's structures. In the DFT code each final energy had a search for lower electronic states with collinear spins, which doesn't try every magnetic order. There is no spin–orbit, zero-point or thermal term, and no vibrations were calculated. The free atom is in each method's lowest state, which needn't be the real atom's.", "search": "The learned potentials PET-MAD-S v1.6.0 and PET-OMat-S v1.0.0 (with D3) and a third one relaxed 350 random, grown and altered starts, and any that split or came within 4.3 Å of its periodic image was dropped. r²SCAN+rVV10 at 450 eV on a 1×1 k-mesh shifted off Γ began to relax 9 of their low structures, and went on with 5, of which 2 had the full settings. A potential also chose some of the relaxations' steps, but every structure here ends on DFT's own forces (at most 0.06 eV/Å, or 0.08 in the other relaxed methods).", "definitions": "A cluster is heaped if an atom sits on top of others, or stands over 1.2 Å above one and clearly further from the slab, so an upright one counts. Any other is called flat, and can be tilted, puckered or even three-dimensional. Either may be a saddle. One under which a bond of the slab has parted counts apart, as reacted. Reactions, alloying and defects weren't searched for. But for their difference, the energies are of the lower of flat and heaped, and a positive binding is a gain.", "known_errors": "This method missed our own marks against measurements. In r²SCAN+rVV10, dimers' binding on metals had a median error of 47% (0.09 eV; always guessing the measured median gives 34%), too strong in 6 of 14, with the right sign in 10 of 11 changes over 0.1 eV. Lone atoms' binding, nearly all on metals, had a median error of 26% (0.53 eV; always guessing the measured median gives 15%), too strong in 21 of 26, with the right sign in 48 of 62 changes over 0.1 eV. Whether the flat cluster of six is the lower gave the observed wetting in 50 of 59 pairs, and wrongly said 'wets' in 9 and 'does not wet' in 0, while guessing that metals alone are wetted gets 50. No nitride, silica or passivated face was among these. A search of twice the effort from another seed, on 25 random pairs of this sort, ended over 0.1 eV lower for 8 of 129 structures and as much higher for 1 (by at most 1.2 eV, or 11% of that one's binding against free atoms). It found 6 forms that the first hadn't, and missed 3. With a denser mesh (and a metal one layer thicker) or a wider sheet, the binding per atom of 12 clusters of four against free atoms moved by at most 0.09 eV (2%). Heaped less flat moved by at most 0.11 eV (10% of its mean size), but for one case whose new search missed the lowest heap, by 2.0 eV.", "energies_eV": {"heaped less flat, for the whole cluster (positive if flat is lower)": {"r²SCAN+rVV10": 0.6, "PBEsol": 0.49, "rev-vdW-DF2": 0.5, "HSE06+D3(BJ)": 0.75}, "binding per atom, against lone adatoms": {"r²SCAN+rVV10": 0.73, "PBEsol": 0.87, "rev-vdW-DF2": 0.83, "HSE06+D3(BJ)": 0.75}, "binding of the last atom, against a lone adatom": {"r²SCAN+rVV10": 1.46, "PBEsol": 1.74, "rev-vdW-DF2": 1.66, "HSE06+D3(BJ)": 1.5}, "binding per atom, against free atoms": {"r²SCAN+rVV10": 1.67, "PBEsol": 1.91, "rev-vdW-DF2": 1.94, "HSE06+D3(BJ)": 1.92}}, "agreement_on_the_sign": {"heaped less flat, for the whole cluster (positive if flat is lower)": "all 4 methods agree", "binding per atom, against lone adatoms": "all 4 methods agree"}, "structures_in_r²SCAN+rVV10": {"surface_cell_ang": [[10.97, 0.0], [3.31, 10.46]], "flat": {"shape": "a line", "raised_atoms": 0, "distances_between_neighbours_ang": [2.77], "each_atom's_nearest_in_the_slab_ang": ["O 2.22", "Ti 2.95"], "heights_over_the_clean_slab's_highest_atom_but_H_ang": [2.11, 1.78], "largest_move_of_a_slab_atom_but_H_ang": 0.28, "bader_charge_e": 0.42, "atoms'_Hirshfeld_moments_muB": [0.3, -0.3], "moment_of_the_cell_muB": 0.0, "highest_filled_and_lowest_empty_level_on_the_mesh_from_the_vacuum_eV": [-5.52, -4.65], "binding_within_the_cluster_lifted_off_and_frozen_eV": 2.2, "binding_of_that_frozen_cluster_to_the_slab_eV": 1.14, "distance_to_its_periodic_image_ang": 9.6, "atoms_from_its_middle_ang": ["Bi -0.81 1.11 0.17", "Bi 0.81 -1.11 -0.17"], "nearest_slab_atoms_ang": ["O -1.22 1.67 -1.94", "Ti 0.64 -0.88 -3.10"]}, "heaped": {"shape": "a line", "raised_atoms": 1, "distances_between_neighbours_ang": [2.64], "each_atom's_nearest_in_the_slab_ang": ["O 5.08", "Ti 3.24"], "heights_over_the_clean_slab's_highest_atom_but_H_ang": [4.42, 1.84], "largest_move_of_a_slab_atom_but_H_ang": 0.04, "bader_charge_e": 0.13, "atoms'_Hirshfeld_moments_muB": [0.7, -0.7], "moment_of_the_cell_muB": 0.0, "highest_filled_and_lowest_empty_level_on_the_mesh_from_the_vacuum_eV": [-5.6, -4.67], "binding_within_the_cluster_lifted_off_and_frozen_eV": 2.24, "binding_of_that_frozen_cluster_to_the_slab_eV": 0.5, "distance_to_its_periodic_image_ang": 10.8, "atoms_from_its_middle_ang": ["Bi 0.05 -0.29 1.29", "Bi -0.05 0.29 -1.29"], "nearest_slab_atoms_ang": ["Ti -0.14 0.46 -4.52", "O -0.61 -1.42 -4.28", "O 1.80 0.35 -4.28", "O 1.77 -2.14 -3.13", "O -2.05 0.56 -4.26", "O 0.35 2.32 -4.26"]}}, "states_in_HSE06+D3(BJ)": {"flat": {"moment_of_the_cell_muB": 0.0, "highest_filled_and_lowest_empty_level_on_the_mesh_from_the_vacuum_eV": [-5.59, -4.26]}, "heaped": {"moment_of_the_cell_muB": 0.0, "highest_filled_and_lowest_empty_level_on_the_mesh_from_the_vacuum_eV": [-5.73, -4.29]}, "clean slab": {"band_edges_from_the_vacuum_on_a_2x2_mesh_through_Gamma_eV": [-8.27, -4.88]}, "D3's_part_of_heaped_less_flat_which_can_jump_with_coordination_eV": 0.36}, "lone_adatom": {"binding_against_the_free_atom_eV": {"r²SCAN+rVV10": 0.94, "PBEsol": 1.04, "rev-vdW-DF2": 1.11, "HSE06+D3(BJ)": 1.17}, "in_r²SCAN+rVV10": {"each_atom's_nearest_in_the_slab_ang": ["O 2.19"], "heights_over_the_clean_slab's_highest_atom_but_H_ang": [1.4], "largest_move_of_a_slab_atom_but_H_ang": 0.22, "bader_charge_e": 0.45, "atoms'_Hirshfeld_moments_muB": [1.0], "moment_of_the_cell_muB": 1.0, "highest_filled_and_lowest_empty_level_on_the_mesh_from_the_vacuum_eV": [-5.34, -4.77]}}, "free_atom's_unpaired_electrons": {"r²SCAN+rVV10": 3.0, "PBEsol": 3.0, "rev-vdW-DF2": 3.0, "HSE06+D3(BJ)": 3.0}, "clean_slab_in_r²SCAN+rVV10": {"band_edges_from_the_vacuum_on_a_2x2_mesh_through_Gamma_eV": [-7.53, -5.3]}, "run_times": ["relaxations with a learned potential, and not DFT, 5 runs (127 to 128 atoms): 1 to 29 s each on one shared H100.", "search for a cluster's structures on the learned potential PET-MAD-S v1.6.0, 2 runs (127 to 128 atoms): 348 to 517 s each on 8 vCPUs (AMD EPYC, Intel Xeon).", "search for a cluster's structures on the learned potential PET-OMat-S v1.0.0, 2 runs (127 to 128 atoms): 279 to 582 s each on 8 vCPUs (AMD EPYC, Intel Xeon).", "r²SCAN+rVV10 points of a first look at a cluster, in the DFT code, 11 runs (127 to 128 atoms): 12 to 20 s each on one H100.", "r²SCAN+rVV10 points of a first look at a cluster (first steps chosen on PET-MAD-S v1.6.0, corrected to them), in the DFT code, 2 runs (127 to 128 atoms): 31 to 38 s each on one H100.", "r²SCAN+rVV10 points of a first look at a cluster (first steps chosen on PET-OMat-S v1.0.0, corrected to them), in the DFT code, 4 runs (127 to 128 atoms): 20 to 57 s each on one H100.", "r²SCAN+rVV10 points that relax a cluster, in the DFT code, 6 runs (127 to 128 atoms): 14 to 25 s each on one H100.", "r²SCAN+rVV10 points that relax a cluster (first steps chosen on PET-MAD-S v1.6.0, corrected to them), in the DFT code, 2 runs (127 to 128 atoms): 25 to 41 s each on one H100.", "r²SCAN+rVV10 points that relax a cluster, with the search for lower states, in the DFT code, 3 runs (127 to 128 atoms): 49 to 75 s each on one H100.", "PBEsol points that relax a cluster, with the search for lower states, in the DFT code, 3 runs (127 to 128 atoms): 26 to 30 s each on one H100.", "rev-vdW-DF2 points that relax a cluster, with the search for lower states, in the DFT code, 3 runs (127 to 128 atoms): 30 to 41 s each on one H100.", "HSE06+D3(BJ) single point of a cluster on its slab, with the search for lower states, in the DFT code, 3 runs (127 to 128 atoms): 71 to 108 s each on one H100.", "r²SCAN+rVV10 single points of a cluster lifted off its slab, with the search for lower states, in the DFT code, 2 runs (2 atoms): 11 s each on one H100.", "r²SCAN+rVV10 relaxation of a clean slab (126 atoms): 274 s on 16 vCPUs (AMD EPYC).", "test of whether clusters break a slab's bonds, on the learned potential PET-MAD-S v1.6.0 (130 atoms): 299 s on 4 vCPUs (AMD EPYC).", "test of whether clusters break a slab's bonds, on the learned potential PET-OMat-S v1.0.0 (130 atoms): 195 s on 4 vCPUs (Intel Xeon).", "drawing of a cluster's random starts, 14 runs (127 to 132 atoms): 2 to 6 s each on 4 vCPUs (AMD EPYC, Intel Xeon).", "r²SCAN+rVV10 points that relax a cluster (first steps chosen on PET-OMat-S v1.0.0, corrected to them), in the DFT code (127 atoms): 19 s on one H100.", "r²SCAN+rVV10 points that relax a cluster, with the search for lower states (first steps chosen on PET-OMat-S v1.0.0, corrected to them), in the DFT code (127 atoms): 83 s on one H100.", "PBEsol relaxation of a clean slab, 2 runs (126 atoms): 44 to 120 s each on 16 vCPUs (AMD EPYC).", "rev-vdW-DF2 relaxation of a clean slab, 2 runs (126 atoms): 45 to 141 s each on 16 vCPUs (AMD EPYC).", "r²SCAN+rVV10 single point of a clean slab, with the search for lower states, in the DFT code (126 atoms): 204 s on 16 vCPUs (AMD EPYC).", "r²SCAN+rVV10 states of a free atom in the DFT code (1 atoms): 66 s on 8 vCPUs (AMD EPYC).", "r²SCAN+rVV10 single point of a clean slab, for its band edges, in the DFT code (126 atoms): 11 s on one H200.", "PBEsol single point of a clean slab, with the search for lower states, in the DFT code (126 atoms): 107 s on 16 vCPUs (AMD EPYC).", "PBEsol states of a free atom in the DFT code (1 atoms): 16 s on 8 vCPUs (AMD EPYC).", "rev-vdW-DF2 single point of a clean slab, with the search for lower states, in the DFT code (126 atoms): 108 s on 16 vCPUs (AMD EPYC).", "rev-vdW-DF2 states of a free atom in the DFT code (1 atoms): 38 s on 8 vCPUs (AMD EPYC).", "HSE06+D3(BJ) single point of a clean slab, with the search for lower states, in the DFT code (126 atoms): 60 s on one H200.", "HSE06+D3(BJ) states of a free atom in the DFT code (1 atoms): 33 s on 8 vCPUs (AMD EPYC).", "HSE06+D3(BJ) single point of a clean slab, for its band edges, in the DFT code (126 atoms): 9 s on one H200."]}